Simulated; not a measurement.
{"material": "amorphous Mg₆₄Si₃₆ oxynitride with 8% N", "family": "silicate, aluminate and oxynitride glasses", "design": {"Al": 0, "Mg": 64, "Sr": 0, "La": 0, "Y": 0, "Sc": 0, "Ta": 0, "Ti": 0, "nitrogen": 8}, "nominal_atomic_percent": {"Mg": 27.73, "Si": 15.6, "O": 52.13, "N": 4.53}, "method": "One small cell of this glass, which a learned potential quenched from the melt. r²SCAN in the DFT code relaxed the atoms without spin, in a cell whose volume the potential had set, and HSE06 was run on the result. A gap lies between a cell's highest filled and lowest empty levels at Γ, so tail and defect states count. The formation energy is from the elements' crystals and O₂ and N₂ molecules, with no correction. The quench is many orders of magnitude faster than any real melt's, and the glass has no hydrogen or pores, so a deposited film may be denser or lighter. This composition may crystallise, unmix or lose nitrogen when it is really melted.", "check_against_measurements": "None of these values has been checked against measurements.", "atoms_in_the_cell": {"Mg": 23, "N": 4, "O": 43, "Si": 13}, "shows_crystalline_order": false, "formation_energy_ev_per_atom": -2.755, "r2scan_gap_ev": 3.78, "hse06_gap_ev": 4.701, "relaxation": {"converged": true, "steps": 7, "energy_change_ev": -0.079, "largest_force_left_ev_per_angstrom": 0.016}, "structure_from_the_learned_potential": {"cubic_cell_side_angstrom": 9.957, "positions_angstrom": {"Mg": [[0.133, 3.138, 1.707], [9.27, 7.138, 6.908], [4.148, 5.503, 8.399], [7.885, 0.856, 6.036], [3.93, 1.182, 2.349], [6.579, 3.28, 3.748], [0.744, 4.582, 8.639], [8.651, 3.949, 6.022], [5.188, 6.051, 3.964], [2.335, 5.625, 1.141], [5.249, 1.498, 8.511], [5.373, 8.785, 4.968], [6.848, 5.633, 8.4], [3.54, 3.77, 3.43], [0.177, 1.117, 4.105], [7.874, 0.359, 9.57], [2.757, 8.481, 3.079], [7.305, 8.179, 2.157], [5.968, 3.103, 1.007], [4.254, 8.503, 0.045], [0.782, 1.525, 7.675], [2.55, 6.509, 5.508], [1.613, 9.716, 0.272]], "N": [[4.605, 2.022, 6.643], [1.158, 7.877, 6.414], [0.438, 6.681, 8.769], [7.905, 7.641, 8.398]], "O": [[5.51, 4.389, 7.547], [2.504, 0.356, 6.456], [3.791, 6.495, 0.118], [8.362, 5.914, 5.737], [6.953, 2.294, 9.428], [2.523, 8.547, 8.853], [6.61, 9.244, 6.5], [3.257, 9.537, 1.473], [8.283, 4.314, 7.945], [5.906, 9.563, 8.987], [8.864, 7.208, 1.064], [4.236, 0.398, 4.372], [3.906, 7.472, 4.475], [5.996, 5.038, 0.29], [7.685, 2.716, 2.184], [4.874, 4.298, 4.961], [0.464, 5.07, 1.787], [2.063, 4.839, 4.648], [6.8, 7.614, 4.113], [5.426, 7.13, 7.913], [1.444, 9.487, 4.146], [7.445, 0.056, 1.534], [9.204, 6.861, 3.487], [1.006, 3.477, 6.905], [4.17, 5.397, 2.346], [1.844, 1.557, 9.363], [2.476, 4.197, 9.602], [9.67, 9.289, 9.634], [7.036, 5.189, 3.546], [4.305, 2.231, 0.093], [1.486, 7.346, 2.015], [5.667, 7.502, 1.455], [6.98, 2.928, 5.709], [2.344, 2.73, 1.829], [9.928, 3.115, 4.613], [0.008, 0.426, 6.055], [9.783, 1.245, 2.189], [8.036, 0.79, 4.05], [2.671, 6.124, 7.428], [9.587, 3.241, 9.765], [5.051, 2.685, 2.726], [8.7, 1.615, 7.859], [2.512, 2.364, 4.831]], "Si": [[8.158, 1.178, 2.467], [1.293, 9.397, 5.749], [8.334, 2.923, 8.803], [1.393, 3.539, 5.305], [5.454, 3.439, 6.242], [6.439, 8.396, 7.91], [1.796, 7.404, 7.974], [2.734, 2.671, 0.21], [0.068, 6.584, 2.114], [3.571, 1.274, 5.579], [9.234, 7.726, 9.464], [5.032, 6.066, 1.096], [7.859, 6.356, 4.267]]}}, "structure_relaxed_by_dft": {"cubic_cell_side_angstrom": 9.957, "positions_angstrom": {"Mg": [[0.011, 3.162, 1.717], [9.283, 7.131, 6.903], [4.046, 5.334, 8.489], [7.897, 0.853, 6.029], [3.943, 1.171, 2.368], [6.605, 3.273, 3.741], [0.74, 4.591, 8.637], [8.645, 3.957, 6.017], [5.192, 6.046, 3.959], [2.323, 5.602, 1.174], [5.229, 1.512, 8.522], [5.357, 8.781, 4.973], [6.801, 5.664, 8.397], [3.556, 3.755, 3.434], [0.226, 1.114, 4.101], [7.866, 0.343, 9.578], [2.75, 8.469, 3.077], [7.313, 8.168, 2.153], [5.97, 3.105, 1.016], [4.25, 8.479, 0.008], [0.782, 1.525, 7.682], [2.584, 6.495, 5.529], [1.627, 9.718, 0.286]], "N": [[4.591, 2.046, 6.652], [1.174, 7.869, 6.417], [0.455, 6.681, 8.784], [7.921, 7.685, 8.386]], "O": [[5.494, 4.404, 7.546], [2.522, 0.332, 6.473], [3.764, 6.494, 0.134], [8.368, 5.925, 5.72], [6.966, 2.304, 9.437], [2.533, 8.559, 8.848], [6.604, 9.251, 6.487], [3.281, 9.532, 1.478], [8.254, 4.333, 7.94], [5.926, 9.594, 8.985], [8.855, 7.232, 1.051], [4.235, 0.397, 4.379], [3.913, 7.468, 4.465], [5.945, 5.02, 0.281], [7.729, 2.704, 2.173], [4.873, 4.308, 4.954], [0.43, 5.074, 1.775], [2.065, 4.835, 4.652], [6.788, 7.604, 4.111], [5.416, 7.174, 7.94], [1.454, 9.479, 4.154], [7.459, 0.055, 1.551], [9.194, 6.904, 3.471], [0.993, 3.487, 6.891], [4.167, 5.386, 2.348], [1.847, 1.554, 9.37], [2.494, 4.188, 9.575], [9.69, 9.307, 9.628], [7.057, 5.18, 3.539], [4.302, 2.238, 0.112], [1.48, 7.335, 2.006], [5.681, 7.478, 1.444], [6.972, 2.945, 5.71], [2.358, 2.758, 1.826], [9.927, 3.116, 4.597], [0.035, 0.437, 6.057], [9.809, 1.23, 2.181], [8.071, 0.8, 4.055], [2.687, 6.121, 7.445], [9.586, 3.222, 9.737], [5.071, 2.671, 2.734], [8.688, 1.634, 7.833], [2.499, 2.344, 4.82]], "Si": [[8.196, 1.168, 2.477], [1.302, 9.389, 5.757], [8.324, 2.937, 8.777], [1.388, 3.53, 5.293], [5.441, 3.458, 6.24], [6.436, 8.42, 7.905], [1.815, 7.4, 7.982], [2.729, 2.666, 0.217], [0.052, 6.597, 2.098], [3.568, 1.267, 5.595], [9.249, 7.744, 9.451], [5.009, 6.061, 1.095], [7.864, 6.363, 4.25]]}}, "run_times": ["a learned potential's quench at 7 K/ps in LAMMPS, 4 melts to a run, 4 runs (397 to 399 atoms): 4,860 to 4,903 s each on 4 vCPUs (AMD EPYC).", "a learned potential's quench of 6 small cells in LAMMPS (81 atoms): 296 s on 4 vCPUs (AMD EPYC).", "r²SCAN relaxation, 6 runs (81 to 83 atoms): 15 to 37 s each on 16 vCPUs (AMD EPYC, Intel Xeon).", "r²SCAN single point, 6 runs (81 to 83 atoms): 6 to 10 s each on 16 vCPUs (AMD EPYC, Intel Xeon).", "HSE06 single point, 6 runs (81 to 83 atoms): 14 to 26 s each on 16 vCPUs (AMD EPYC, Intel Xeon)."]}